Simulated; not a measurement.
{"formula": "BaCrS3", "space_group": "P6_3/mmc", "property": "Bader charges", "method": {"name": "r²SCAN, with Bader's analysis of the density", "program": "our DFT code", "known_error": "In our tests on over 100 crystals, our DFT code's and VASP's mean charges of an element differed by 0.01 e in the median, and by about 0.3 e at most, in perchlorates, where our DFT code's match a calculation with all the electrons."}, "notes": ["Sites are numbered by element in the order of the structure's list, and are given only where an element's atoms differ by 0.05 e or more.", "A range is over the atoms of one site, which the magnetic order or its distortion makes unlike.", "A Bader charge is not an oxidation state: in a salt it's usually smaller, and in an alloy it also counts how the atoms share the space.", "Our own script averages the atoms' charges, and gives any maximum of the density on a bond between two like atoms of a non-metal or metalloid to those atoms.", "Electrons between the atoms, as in an electride, count as an atom's unless the density has a maximum there.", "The remaining notes are on the crystal's structure and ground state.", "Without a U, r²SCAN can turn an insulating sulfide or selenide with moments into a metal, as r²SCAN did GaV₄S₈ in our tests, though most such metals had no gap in HSE06 either.", "r²SCAN can give a metal moments that are too large, or that the real one lacks, and can choose the wrong order."], "caution": "The crystal's structure or ground state is in some doubt; see the notes after the results.", "values": {"mean_charges_e": {"Ba": 1.55, "Cr": 1.4, "S": -0.98}, "charges_of_unlike_sites_e": {"S": {"from": -1.02, "to": -0.96}}, "mean_basin_volumes_Å3": {"Ba": 25.9, "Cr": 8.9, "S": 25.3}}, "structure": {"cell": {"a": 6.716, "c": 5.662}, "sites": [["Ba", "2c", "1/3", "2/3", 0.25], ["Cr", "2a", 0, 0, 0], ["S", "6h", 0.8373, 0.6746, 0.25]], "relaxed_in": "r²SCAN", "starting_structure": "a guess, made by putting other elements into another crystal's structure, and relaxing or resizing it with learned potentials"}, "ground_state": {"method": "r²SCAN", "program": "our DFT code", "energy_above_hull_meV_per_atom": 93, "magnetic_order": "antiferromagnetic"}, "notes_on_the_results": {"notes": ["The remaining notes are on the crystal's structure and ground state.", "In its magnetic order, a distortion strains the crystal by up to 1.6% and shifts atoms by up to 0.05 Å, which is averaged out in the structure that is given."]}, "run_times": {"this_property": ["Our DFT code, r²SCAN single point with Bader charges (20 atoms, 384 k-points, spin-polarised): 73 s on 16 vCPUs (AMD EPYC)."]}}